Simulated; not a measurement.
{"formula": "Y5Al2As", "space_group": "I4/mcm", "property": "orbital make-up of the electronic states", "method": {"name": "r²SCAN, with Löwdin's projections of the states", "program": "our DFT code", "known_error": "In our tests on 61 crystals, our DFT code and VASP agreed within 0.05 eV on a centre and 1 point on a share nine times in ten, but another choice of orbitals often changes a share by 10 to 60% of itself, and typically moves a centre by 0.1 eV, or by 0.3 for an early metal's d and 0.7 for a metal's p."}, "notes": ["Our DFT code projects the states on free atoms' orbitals, made orthogonal by Löwdin's method, and our own script averages over energy, so counts and shares are approximate.", "A shell's centre is the mean energy of the middle 80% of its filled states, over all its element's atoms, and its marks are the means around their 10% and 90% points. Its count includes its share of the bonds, so a formally empty shell has one too.", "Energies are from the Fermi level, and states are counted down to −17 eV. A shell may have gaps between its marks, so its centre is a mean and needn't be a level. Weight in a distant band can pull a mark far out, and the centre too.", "Densities of states are of both spins, and are converged to about 5%, except beside narrow peaks and in dips. Those at the Fermi level are averaged over about 0.1 eV, so beside a steep edge they take in its tail.", "The rest of the states lies in shells that aren't named, such as most elements' outer s, or in no orbital, as between the atoms. Most metals' empty p shells aren't projected on, so their neighbours' counts and shares take in part of that weight.", "The d shell of Y is wide enough to take in part of the neighbours' states, so its weight in the filled states and at the Fermi level can be too high."], "structure": {"cell": {"a": 8.092, "c": 12.505}, "sites": [["Y", "4c", 0, 0, 0], ["Y", "16l", 0.1621, 0.6621, 0.149], ["Al", "8h", 0.3678, 0.8678, 0], ["As", "4a", 0, 0, 0.25]], "relaxed_in": "r²SCAN", "starting_structure": "a guess, made by putting other elements into a known structure and scaling its cell"}, "values": {"filled_shells": {"Y 4d": {"electrons_per_atom": 2.1, "centre_eV": -1.69, "lower_mark_eV": -4.6, "upper_mark_eV": -0.2}, "Al 3p": {"electrons_per_atom": 2.4, "centre_eV": -1.73, "lower_mark_eV": -4.0, "upper_mark_eV": -0.6}, "As 4s": {"electrons_per_atom": 1.6, "centre_eV": -11.18, "lower_mark_eV": -11.3, "upper_mark_eV": -10.4}, "As 4p": {"electrons_per_atom": 3.9, "centre_eV": -3.26, "lower_mark_eV": -4.1, "upper_mark_eV": -1.7}}, "states_at_the_fermi_level_per_eV_per_atom": 0.77, "mean_states_per_eV_per_atom_in_ranges_from_the_fermi_level": {"−1.5 to 0 eV": 0.79, "−0.3 to 0 eV": 0.73, "0 to 0.3 eV": 0.86, "0 to 1.5 eV": 0.84}, "shares_at_the_fermi_level_percent": {"Y 4d": 80, "Al 3p": 9, "As 4p": 1, "the rest": 10}, "states_at_the_fermi_level_per_eV_per_atom_of_its_element": {"Y 4d": 0.98, "Al 3p": 0.27, "As 4s": 0.015, "As 4p": 0.07}}, "ground_state": {"method": "r²SCAN", "program": "our DFT code", "energy_above_hull_meV_per_atom": 90, "magnetic_order": "none"}, "notes_on_the_results": {"notes": ["Within 1.5 eV of the Fermi level the density of states, per eV and atom and averaged over about 0.1 eV, is highest (1.32) at +0.45 eV. It stays above half of that from −0.33 to +0.97 eV. Within 1.5 eV of the Fermi level it is lowest (0.46) at −0.80 eV."]}, "run_times": {"this_property": ["Our DFT code, r²SCAN single point with density of states (16 atoms, 6×6×6 k-mesh, 11×11×11 k-mesh for the density of states, spin-polarised): 1.7 min on 16 vCPUs (AMD EPYC)."]}}